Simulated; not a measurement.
{"series": "The size of an interstitial Fe in crystals with a gap, at the charge +2", "what_changes": "the host", "about": "These values are gathered from the members' own records, and the series may have further members that aren't given here. A pair of members is compared in the methods that have both. The methods disagree on it if two put it in opposite orders, each by more than any stated margin, and it's otherwise too close to tell if one is within that margin. Signs are counted likewise. A percentage is null where the mean size is within the margin. Agreement between methods doesn't show that they're right.", "quantities": [{"quantity": "the relaxation volume with the Fermi level tied to the conduction band's edge, in Å³", "methods_and_checks": ["Plane-wave PAW DFT, from supercells' stresses, with each method on its own lattice. Against measurements, and as a share of their mean size, HSE06 missed the volumes of 12 dopants in Si, Ge, GaAs and diamond by 20% on average, the pressure shifts of 16 levels in Si, Ge, GaAs and InP by 19%, and the traceless dipoles of 6 defects in Si and diamond by 26%, with every clear sign right. Most of those levels' shifts are largely the band's own. No other host was checked, and so no oxide or nitride."], "members": [{"member": "4H-SiC", "HSE06": 5.7, "DD-r²SCAN": 6.1, "r²SCAN": 6.2}, {"member": "monoclinic HfO2", "HSE06": 7.2, "DD-r²SCAN": 8.6, "r²SCAN": 8.1}, {"member": "wurtzite GaN", "HSE06": 25.0, "DD-r²SCAN": 24.5, "HSEsol": 23.9}, {"member": "zinc-blende GaAs", "HSE06": 54.6, "DD-r²SCAN": 52.6, "r²SCAN": 51.1}, {"member": "α-Al2O3", "HSE06": 26.3, "DD-r²SCAN": 26.5, "r²SCAN": 26.4}, {"member": "α-quartz", "note": "This volume may depend on the supercell. The stress and the energies under pressure disagree on this volume."}, {"member": "β-Si3N4", "HSE06": 6.6, "DD-r²SCAN": 6.7, "r²SCAN": 6.8}]}]}